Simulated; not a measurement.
{"material": "Fm-3m MgS(100) on F-43m BN(100)", "family": "junctions of semiconductors and insulators", "design": {"substrate": "BN F-43m", "film": "MgS", "fit": 1}, "method": "One abrupt interface between two stoichiometric slabs in vacuum, at 0 K, with the film strained to the substrate. Indices are on the axes of each space group's standard setting. Each crystal was relaxed beforehand in r²SCAN+rVV10 in VASP. The learned potential PET-MAD ranked its faces and endings, and with D3 chose the arrangement, and but for magnetic metals and some other magnets set the film's thinning and inner displacements and each slab's far face, which DFT holds as they are. r²SCAN+rVV10 in our DFT code (PAW, 480 eV, dipole correction) relaxed up to 6 Å on each side of the interface, and the same atoms of each slab alone, for up to three pairs of endings. The values are those of the pair with the highest work of separation less the cost of its two cuts, which is the potential's less what the bare slabs gain in DFT. Band edges are those of the unstrained bulk crystals in HSE06, plus any spin–orbit shift from r²SCAN in VASP, lined up by the atoms' potentials in each slab's middle, and followed to the interface along any field there.", "check_against_measurements": {"summary": "The valence offsets were compared with published measurements on 103 pairs, whatever face was measured, and the conduction offsets on 40, many of them derived from measured gaps. They were 0.91 and 0.93 eV off (root mean square). Half of the valence offsets were within 0.38 eV, but 19 missed by over 1 eV, and the worst by 3.9 eV. Sorted afterwards, those with a face that is said to be made neutral by a partly filled plane, or with a warning of a field, did no better than predicting no change, and those with a gap of over 6 eV were about 1.2 eV off. The work and the dipole are unchecked. About a fifth of the library was added after this comparison: most of its magnets, ordered alloys and semimetals, every crystal of over 24 atoms, and those with Pr, Nd or a noble gas.", "properties": {"valence offset": {"bar": "missed, with a mean error in a change of 0.92 eV, against a bar of 0.35 and 1.76 for predicting no change", "least_change_taken_as_resolved": "0.95 eV"}, "conduction offset": {"bar": "missed, with a mean error in a change of 0.70 eV, against a bar of 0.35 and 1.42 for predicting no change", "least_change_taken_as_resolved": "0.95 eV"}}}, "known_limit": "Our DFT code often warns that a k-mesh, which is shifted off Γ, lacks the crystal's symmetry. For 107 bulk crystals with that warning, the HSE06 gaps were within 0.1 eV of VASP's. Its effect on the slabs is untested.", "warnings": ["Nothing tests how far the two crystals would react in time, or whether this interface could be grown. Other faces, endings or oxygen contents can give very different values."], "caution": "Some of these results are doubtful; see the notes after them.", "substrate": {"formula": "BN", "space_group": "F-43m", "lattice_lengths_A": [3.611, 3.611, 3.611], "face": "(100)", "cells_in_the_ending": 2, "outer_planes_before_relaxing": "B, N₂ at 0.9 Å, B₂ at 1.8 Å, N₂ at 2.7 Å", "on_the_relaxed_bare_face": "each element's outermost atom lies at a depth of 0.0 Å for B and 0.4 Å for N", "hse06_gap_eV": 5.79, "r2scan_rvv10_gap_without_spin_orbit_coupling_eV": 4.96, "spin_orbit_coupling_included": false, "bare_ionisation_energy_eV": 6.31, "bare_electron_affinity_eV": 0.52}, "film": {"formula": "MgS", "space_group": "Fm-3m", "lattice_lengths_A": [5.18, 5.18, 5.18], "face": "(100)", "cells_in_the_ending": 1, "outer_planes_before_relaxing": "MgS, MgS at 2.6 Å", "on_the_relaxed_bare_face": "each element's outermost atom lies at a depth of 0.0 Å for S and 0.2 Å for Mg", "note": "The lattice lengths are the unstrained crystal's, and the bare levels the strained film's.", "hse06_gap_eV": 3.83, "r2scan_rvv10_gap_without_spin_orbit_coupling_eV": 3.46, "spin_orbit_coupling_included": false, "bare_ionisation_energy_eV": 6.01, "bare_electron_affinity_eV": 2.17}, "fit": "1 cell of MgS(100) on 2 of BN(100), with [01-1] along [001], in 13.0 Å² and 46 atoms; the film is strained by −1.4% and −1.4% in the plane and +1.1% along its normal", "values": {"valence_offset_eV": 0.19, "conduction_offset_eV": -1.77, "work_of_separation_J_per_m2": 2.16, "shortest_distance_across_A": 1.87, "interface_dipole_eV": -0.12, "alignment": "straddling (type I), with the lower conduction edge in MgS and the higher valence edge in MgS"}, "standard_errors": {}, "definitions": {"valence_offset_eV": "The film's valence edge less the substrate's.", "conduction_offset_eV": "The film's conduction edge less the substrate's.", "work_of_separation_J_per_m2": "The energy to part the interface into two relaxed slabs, with the film still strained.", "shortest_distance_across_A": "The shortest distance between an atom of the substrate and one of the film.", "interface_dipole_eV": "How far joining raises the film's levels against the substrate's, from where a common vacuum level puts them."}, "search": ["the learned potential PET-MAD, with D3's dispersion, relaxed 32 placings of 2 pairs of endings, and has a work of separation of 2.41 J/m² for this one", "BN(100) is made neutral by a partly filled outer plane, and ends, before relaxing and in 2 cells of its face, in B, N₂ at 0.9 Å, B₂ at 1.8 Å, N₂ at 2.7 Å", "MgS ends, before relaxing and in one cell of its face, in MgS, MgS at 2.6 Å"], "other_endings": ["in the same DFT with BN ending in N, B₂ at 0.9 Å, N₂ at 1.8 Å, B₂ at 2.7 Å, which ranks 1.23 J/m² behind: valence offset +3.54 eV, conduction offset +1.58 eV, dipole −0.64 eV and work of separation 0.96 J/m², with a bare ionisation energy of 10.19 eV for BN and Mg–N nearest across (its joined cell's furthest atom, of B, moved 0.25 Å; less sure, for states deep in a bare slab's gap)"], "bonding": "shortest distance across 1.87 Å (S–B, the film's atom first); contacts within 1.17 times their covalent radii and 0.7 Å of both atoms' shortest: S–B 7.7 per nm² at 1.87 Å, Mg–N 15.3 per nm² at 2.14 Å", "structure": {"cell_A": [[2.553, 2.553, 0.0], [-2.553, 2.553, 0.0], [0.0, 0.0, 44.8]], "symbols": "B N N B B N N B B N N B B N N B B N N B B N N B B N N B B N N B Mg S Mg S Mg S Mg S Mg S Mg S Mg S", "substrate_atoms": 32, "positions_from_the_learned_potential_A": [[2.55, 2.55, 6.71], [-0.0, 3.84, 7.09], [-0.0, 1.27, 7.09], [1.28, 1.28, 8.0], [-1.28, 1.28, 8.0], [-1.26, 2.55, 8.91], [1.26, 2.55, 8.9], [-2.55, 2.55, 9.81], [0.0, 2.55, 9.81], [0.0, 3.83, 10.7], [0.0, 1.28, 10.7], [1.28, 1.28, 11.6], [-1.28, 1.28, 11.6], [-1.28, 2.55, 12.51], [1.28, 2.55, 12.51], [0.0, 0.0, 13.41], [-0.0, 2.55, 13.41], [-0.0, 3.83, 14.31], [0.0, 1.28, 14.31], [1.28, 1.28, 15.21], [-1.28, 1.28, 15.21], [-1.28, 2.55, 16.12], [1.28, 2.55, 16.12], [-2.55, 2.55, 17.01], [0.0, 2.55, 17.01], [0.0, 3.84, 17.91], [0.0, 1.27, 17.91], [-1.28, 3.83, 18.81], [1.28, 3.83, 18.81], [-1.25, 2.55, 19.72], [1.25, 2.55, 19.72], [0.0, 2.55, 20.39], [-0.0, 5.1, 37.9], [-0.0, 2.54, 38.09], [-0.0, 2.54, 35.46], [-0.0, 5.09, 35.38], [-0.0, 5.1, 32.79], [-0.0, 2.54, 32.79], [-0.0, 2.54, 30.17], [-0.0, 5.1, 30.17], [-0.0, 5.1, 27.56], [-0.0, 2.54, 27.56], [-0.0, 2.54, 25.05], [-0.0, 5.1, 24.88], [0.0, 5.1, 21.46], [-0.0, 2.54, 22.24]], "relaxed_positions_A": [[2.55, 2.55, 6.71], [-0.0, 3.84, 7.09], [-0.0, 1.27, 7.09], [1.28, 1.28, 8.0], [-1.28, 1.28, 8.0], [-1.26, 2.55, 8.91], [1.26, 2.55, 8.9], [-2.55, 2.55, 9.81], [0.0, 2.55, 9.81], [0.0, 3.83, 10.7], [0.0, 1.28, 10.7], [1.28, 1.28, 11.6], [-1.28, 1.28, 11.6], [-1.28, 2.55, 12.51], [1.28, 2.55, 12.51], [0.0, 0.0, 13.41], [0.0, 2.55, 13.41], [0.0, 3.83, 14.31], [0.0, 1.28, 14.31], [1.28, 1.28, 15.21], [-1.28, 1.28, 15.21], [-1.28, 2.55, 16.12], [1.28, 2.55, 16.12], [-2.55, 2.55, 17.02], [-0.0, 2.55, 17.02], [-0.0, 3.84, 17.92], [-0.0, 1.27, 17.92], [-1.28, 3.83, 18.82], [1.28, 3.83, 18.82], [-1.25, 2.55, 19.73], [1.25, 2.55, 19.73], [0.0, 2.55, 20.4], [-0.0, 5.1, 37.99], [-0.0, 2.55, 38.18], [-0.0, 2.55, 35.55], [-0.0, 5.1, 35.47], [-0.0, 5.1, 32.88], [-0.0, 2.55, 32.88], [-0.0, 2.55, 30.26], [-0.0, 5.1, 30.26], [-0.0, 5.1, 27.65], [-0.0, 2.55, 27.65], [-0.0, 2.55, 25.11], [-0.0, 5.1, 24.98], [-0.0, 5.11, 21.44], [-0.0, 2.55, 22.27]], "largest_force_eV_per_A": 0.051}, "notes_on_the_results": {"warnings": ["BN's bare levels, and so the dipole, are those of its partly filled plane, and may be far from a real surface's. So may the line-up, where the crystals hardly bond."]}, "run_times": ["structure search with the learned potential PET-MAD and D3 (46 atoms): 177 s on 16 vCPUs (AMD EPYC).", "r²SCAN+rVV10 potentials and edges of a bulk crystal in our DFT code, 2 runs (2 atoms): 3 to 5 s each on 16 vCPUs (AMD EPYC).", "HSE06 band edges of a bulk crystal in our DFT code, 2 runs (2 atoms): 4 to 6 s each on 16 vCPUs (AMD EPYC).", "r²SCAN+rVV10 relaxation of a slab in our DFT code, 5 runs (14 to 46 atoms): 22 to 100 s each on 16 vCPUs (AMD EPYC, Intel Xeon).", "r²SCAN+rVV10 single point of a slab in our DFT code, 5 runs (14 to 46 atoms): 5 to 31 s each on 16 vCPUs (AMD EPYC, Intel Xeon)."]}